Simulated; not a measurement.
{"formula": "Li5SiN3", "space_group": "C2/c", "property": "effective masses", "method": {"name": "r²SCAN without spin–orbit coupling or phonons, as the bare bands' conductivity masses, averaged over each edge's carriers at 300 K", "program": "The DFT code and BoltzTraP2 26.3.1", "known_error": "In our tests against HSE06 with spin–orbit coupling, r²SCAN's mean masses were 8% off for the electrons of 12 semiconductors and 13% off for the holes of nine, which were mostly too light."}, "notes": ["A carrier's mass is the harmonic mean over directions.", "The distance to the next band is the least at one k-point, among the states within 0.1 eV of the edge.", "Coordinates of k are in the reciprocal axes of the conventional cell.", "The remaining notes are on the crystal's structure and ground state.", "The gap in r²SCAN is typically 20 to 30% too narrow, by our tests."], "structure": {"cell": {"a": 10.752, "b": 4.692, "c": 6.31, "beta": 106.41}, "sites": [["Li", "4e", 0, 0.2875, 0.25], ["Li", "8f", 0.1579, 0.2552, 0.5499], ["Li", "8f", 0.1788, 0.2639, 0.1084], ["Si", "4e", 0, 0.7719, 0.25], ["N", "4a", 0, 0, 0], ["N", "8f", 0.1406, 0.4313, 0.8138]], "relaxed_in": "r²SCAN", "starting_structure": "a guess, made by putting other elements into a known structure and scaling its cell"}, "values": {"electron_mass_mₑ": 0.45, "electron_masses_by_direction_mₑ": {"at 3° from c": 0.29, "along b": 0.55, "at 3° from the normal to the bc plane": 0.76}, "electron_density_of_states_mass_mₑ": 0.53, "effective_density_of_conduction_states_at_300_K_per_cm3": 9.7e+18, "conduction_bottom_at": "Γ", "distance_to_the_next_conduction_band_eV": 0.0, "hole_mass_mₑ": 1.8, "hole_masses_by_direction_mₑ": {"along c": 0.82, "along b": 3.0, "normal to the bc plane": 8.2}, "hole_density_of_states_mass_mₑ": 4.3, "effective_density_of_valence_states_at_300_K_per_cm3": 2.2e+20, "valence_top_at": "near k = (0, 0.6, 0)", "distance_to_the_next_valence_band_eV": 0.04}, "ground_state": {"method": "r²SCAN", "program": "dft", "energy_above_hull_meV_per_atom": 102, "magnetic_order": "none"}, "notes_on_the_results": {"notes": ["The remaining notes are on the crystal's structure and ground state.", "The crystal lies 102 meV per atom above another structure of this formula, one from our own calculations in space group C2/m."]}, "run_times": {"this_property": ["r²SCAN single point with band energies, 5 runs (18 atoms, 72 k-points): from 6 s (bands at 297 k-points) to 17 s (bands at 320 k-points) on 16 vCPUs (Intel Xeon), summing to 49 s.", "r²SCAN single point with band energies (18 atoms, 72 k-points, bands at 1 k-point): 5 s on 4 vCPUs (Intel Xeon).", "BoltzTraP2, band interpolation and Boltzmann transport (18 atoms, 4 bands, 618 irreducible k-points): 9 s on 4 vCPUs (AMD EPYC).", "Together these used 14 vCPU-minutes."]}}